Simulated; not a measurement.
{"property": "cleavage with guests", "host": "Rh", "host_structure": "fcc", "plane": "(1 1 1)", "guest": "Ir on Rh sites", "coverage": "4.0 per nm², which is 1 in 4 of the plane's own cells", "series": ["The cleavage of fcc Rh on (1 1 1), with guests on Rh sites, 1 in 4 cells", "The cleavage of fcc Rh on (1 1 1), with Ir on Rh sites"], "definition": "The guests lie in an ordered sheet at the cut. The work of separation is the energy to part the crystal at a cut, per unit area, and so is the sum of the two new faces' energies. The rigid one moves the two sides apart with no atom relaxed, and the traction is its slope with the opening. The relaxed work's change for each guest is the guest's energy on the new face less that in the crystal, which is the segregation energy in Rice and Wang's theory of embrittlement. A negative one weakens the crystal. The number of guests is fixed, as in a fast fracture, and every cell is neutral. The relaxed work takes them from their lowest form in the crystal to their lowest on a face, and the rigid one parts the crystal as it has relaxed around them. The rigid values are those of one cut. The cut one layer further along, or one that leaves the guests on the other half, can be weaker. Other defects of the same atoms in the crystal, such as an interstitial guest beside a vacancy, weren't searched, and may be lower. The z axis is the plane's normal, so a slab's upper face is (1 1 1).", "method": "r²SCAN in VASP 6.6.1 (a patched build), on 28 sites that are 15.4 Å thick, in a cell of 5.37 × 5.37 Å at 60°, with about 12.5 Å of vacuum once they're apart. The learned potential PET-MAD ranked the plane's cuts, of which r²SCAN's lowest was taken, and searched the clean faces for a reconstruction in this cell. It then relaxed the guest from the faces' outermost Rh sites, and from each sort of Rh site in the crystal, in 22 relaxations. r²SCAN relaxed the lowest forms, and every value and structure here is DFT's. In the crystal the plane's lattice and the cell's lean were held, and its height relaxed on the coarser mesh, so the traction at no opening isn't quite zero. Moments were tried with the guest in the crystal and on a face. In the guest's relaxations, the host's own atoms were given moments only on a face whose clean form has some. Proposed forms in which a layer peels off, or a whole dense plane of a clean face slides onto other sites, were left out, since in a metastable crystal they begin another phase. The slab's middle, with 4 of its atoms, was held as in the crystal. The rest was relaxed on 25 k-points, and the energy is on 75 k-points, with Methfessel–Paxton smearing of 0.16 eV and, where its faces differ, a dipole correction. A relaxation had that only if the slab has a gap and its two vacuum levels differ by over 1 eV. The closed cell has the same points in the plane, and its cut was opened by lengthening its third vector, with fewer points along that as it opens, which can move the curve's tail by up to 3% of the work. All values are from plane waves to 600 eV and the PAW datasets Rh_sv_GW and Ir_sv_GW. Stresses were corrected for the basis's Pulay stress. Moments, parallel on each face, were tried on any d elements among the atoms that lose bonds. A magnetic state is given if it's over 4 meV lower, so where moments are just setting in, a traction can be too high by a few per cent of the peak. PBEsol, RPBE and r²SCAN+rVV10 repeated the key energies, and the traction at r²SCAN's peak, as single points on its structures, strained to their own lattices, but for r²SCAN+rVV10, which is on r²SCAN's. The other functionals had the starting moments of r²SCAN's magnetic states, and tried no others. Bader's charges are from critic2. Neighbours are listed out to 3.28 Å, or to 1.22 times the nearest one's distance if that is more, and gaps are those on the k-mesh. There is no spin–orbit coupling, zero-point motion or temperature.", "known_errors": "On the cases calculated so far, the main method missed its check against published measurements, most of them taken from abstracts or at second hand: against solutes' measured enthalpies of segregation to elements' surfaces, the sign was right in 63 of 69. The size was off by 85% (0.33 eV) at the median of 30, and typically 1.7 times the measured one, and the order was right in 87% of the pairs whose measurements differ by over 30%. In a few tests, a finer k-mesh, a thicker slab or single points in a second code, our DFT code, moved a guest's change in the relaxed work by about 0.01 eV, or under 1% of its cell's work. A harder search of 9 random cases moved none by over 0.01 eV. Those forms are included, but a face, or a guest on a site, may have a lower one too. The changes in the rigid work and the traction depend far more on the guest's form, and on how it lies to the cut: with N in AlN, two equally low forms give the first as 0.0 and −1.0 eV. ", "change_in_the_relaxed_work_eV_per_guest": {"r2SCAN": 0.12, "PBEsol": 0.11, "RPBE": 0.13, "r2SCAN+rVV10": 0.12}, "agreement_on_that_change": "The methods agree on the sign. They span 0.02 eV, or 17% of their mean size.", "change_in_the_relaxed_work_percent": {"r2SCAN": 1.7, "PBEsol": 1.4, "RPBE": 2.2, "r2SCAN+rVV10": 1.5}, "change_in_the_rigid_work_eV_per_guest": {"r2SCAN": 0.16, "PBEsol": 0.14, "RPBE": 0.17, "r2SCAN+rVV10": 0.17}, "change_in_the_peak_traction_percent": {"r2SCAN": 4.0, "PBEsol": 3.4, "RPBE": 4.6, "r2SCAN+rVV10": 3.7}, "agreement_on_the_traction's_change": "The methods agree on the sign. They span 1.2 percentage points, or 31% of their mean size.", "relaxed_work_of_separation_J_per_m2": {"with_guests": {"r2SCAN": 4.62, "PBEsol": 4.98, "RPBE": 3.73, "r2SCAN+rVV10": 5.4}, "clean": {"r2SCAN": 4.54, "PBEsol": 4.91, "RPBE": 3.65, "r2SCAN+rVV10": 5.32}}, "peak_traction_GPa": {"with_guests": {"r2SCAN": 35.9, "PBEsol": 39.1, "RPBE": 31.2, "r2SCAN+rVV10": 38.5}, "clean": {"r2SCAN": 34.5, "PBEsol": 37.8, "RPBE": 29.8, "r2SCAN+rVV10": 37.1}}, "cut": {"bonds_broken_in_the_cell": "12 Rh–Rh of 2.69 Å", "outermost_atoms": "4 Rh on both faces", "gap_between_its_atomic_planes_ang": 2.19}, "perfect_crystal_r2SCAN": {"space_group": "Fm-3m (225)", "conventional_cell_to_which_the_indices_refer": {"a_ang": 3.8}, "atoms": [{"element": "Rh", "neighbours_ang": "12 Rh at 2.687", "bader_charge_e": 0.0}]}, "guest_in_the_crystal_r2SCAN": {"distance_from_the_cut's_middle_ang": 1.1, "neighbours_ang": "12 Rh at 2.687", "bader_charge_e": -0.15, "expansion_along_the_normal_on_the_coarser_mesh_ang": 0.05, "that_on_the_finer_mesh_estimated_from_its_remaining_stress_ang": 0.01, "starts_on_the_coarser_mesh": [{"start": "one of the search's", "ended": "as the one given"}], "structure": {"cell_ang": [[5.374, 0.0, 0.0], [2.687, 4.654, 0.0], [-2.687, -1.551, 15.404]], "atoms_ang": ["Rh 1.344 0.776 1.109", "Rh 2.687 1.552 3.302", "Rh 4.031 2.327 5.503", "Rh 5.374 3.103 7.701", "Rh 6.718 3.879 9.897", "Rh 8.065 4.656 12.107", "Rh 2.691 3.101 1.097", "Rh 4.031 3.878 3.302", "Rh 5.374 4.654 5.502", "Rh 6.718 5.430 7.701", "Rh 8.062 6.206 9.901", "Rh 9.405 6.978 12.107", "Rh 10.749 7.757 14.304", "Rh 4.031 0.780 1.097", "Rh 5.374 1.552 3.302", "Rh 6.718 2.327 5.502", "Rh 8.062 3.103 7.701", "Rh 9.405 3.879 9.901", "Rh 10.745 4.656 12.107", "Rh 12.092 5.430 14.304", "Rh 5.371 3.101 1.097", "Rh 6.718 3.879 3.307", "Rh 8.062 4.654 5.502", "Rh 9.405 5.430 7.701", "Rh 10.748 6.206 9.901", "Rh 12.092 6.981 12.095", "Rh 13.436 7.757 14.304", "Ir 9.405 5.430 14.304"]}}, "guest_on_a_face_r2SCAN": {"face": "upper", "height_over_the_host's_outermost_atom_ang": -0.04, "neighbours_ang": "3 Rh at 2.623, 6 Rh at 2.687", "bader_charge_e": -0.22, "work_function_eV": {"upper_face": 5.25, "lower_face": 5.13}, "starts_on_the_coarser_mesh": [{"start": "one of the search's", "ended": "as the one given"}], "structure": {"cell_ang": [[5.374, 0.0, 0.0], [2.687, 4.654, 0.0], [0.0, 0.0, 25.7]], "atoms_ang": ["Rh 1.344 0.776 6.299", "Rh 2.687 1.551 8.444", "Rh 4.031 2.327 10.618", "Rh 5.374 3.103 12.832", "Rh 6.718 3.878 15.043", "Rh 8.061 4.654 17.226", "Rh 2.687 3.103 6.300", "Rh 4.031 3.879 8.444", "Rh 5.375 4.654 10.620", "Rh 6.718 5.430 12.832", "Rh 8.060 6.206 15.045", "Rh 9.405 6.982 17.226", "Rh 10.747 7.758 19.383", "Rh 4.031 0.775 6.300", "Rh 5.375 1.551 8.444", "Rh 6.718 2.327 10.620", "Rh 8.062 3.103 12.832", "Rh 9.405 3.877 15.045", "Rh 10.749 4.654 17.226", "Rh 12.092 5.428 19.383", "Rh 5.375 3.103 6.300", "Rh 6.718 3.878 8.444", "Rh 8.061 4.654 10.620", "Rh 9.405 5.430 12.832", "Rh 10.750 6.206 15.045", "Rh 12.092 6.981 17.222", "Rh 13.438 7.758 19.383", "Ir 9.405 5.430 19.340"]}}, "clean_slab_r2SCAN": {"work_function_eV": 5.12, "largest_move_from_the_crystal's_sites_ang": 0.05}, "rigid_opening_with_guests_r2SCAN": {"columns": ["opening_ang", "energy_J_per_m2", "traction_GPa"], "rows": ["0 | 0.0 | 1.4", "0.25 | 0.476 | 31.0", "0.45 | 1.163 | 35.9", "0.65 | 1.864 | 33.6", "0.9 | 2.627 | 27.3", "1.4 | 3.669 | 15.1", "2.2 | 4.389 | 4.71", "apart | 4.698 | –"]}, "rigid_opening_clean_r2SCAN": {"columns": ["opening_ang", "energy_J_per_m2", "traction_GPa"], "rows": ["0 | 0.0 | 0.17", "0.25 | 0.437 | 29.2", "0.45 | 1.093 | 34.5", "0.65 | 1.77 | 32.6", "0.9 | 2.513 | 26.8", "1.4 | 3.545 | 15.1", "2.2 | 4.276 | 4.88", "apart | 4.594 | –"]}, "run_times": ["r²SCAN relaxation of the crystal, in VASP (1 atoms): 168 s on 16 vCPUs (AMD EPYC).", "a search of cuts and their faces on the learned potential PET-MAD (7 atoms): 60 s on 16 vCPUs (Intel Xeon).", "r²SCAN relaxation of a slab, in VASP (7 atoms): 399 s on 16 vCPUs (AMD EPYC).", "r²SCAN trial of moments, in VASP (7 atoms): 632 s on 16 vCPUs (AMD EPYC).", "r²SCAN relaxation of a slab, from a shake, in VASP (7 atoms): 745 s on 16 vCPUs (AMD EPYC).", "a search of faces in a wider cell on the learned potential PET-MAD (28 atoms): 215 s on 16 vCPUs (AMD EPYC).", "r²SCAN relaxation of a slab, in VASP, 2 runs (28 atoms): 482 to 2,171 s each on 32 vCPUs (AMD EPYC).", "r²SCAN trial of moments, in VASP, 3 runs (28 atoms): 763 to 1,802 s each on 32 vCPUs (AMD EPYC).", "r²SCAN relaxation of a slab, from a shake, in VASP (28 atoms): 6,677 s on 32 vCPUs (AMD EPYC).", "a search of a guest's sites on the learned potential PET-MAD (28 atoms): 101 s on 16 vCPUs (AMD EPYC).", "r²SCAN single point of the closed cell, in VASP, 3 runs (28 atoms): 384 to 1,131 s each on 32 vCPUs (AMD EPYC, Intel Xeon).", "r²SCAN single point of a slab, in VASP, 4 runs (28 atoms): 1,473 to 5,810 s each on 32 vCPUs (AMD EPYC, Intel Xeon).", "r²SCAN single point of a partly opened cut, in VASP, 12 runs (28 atoms): 842 to 2,008 s each on 32 vCPUs (AMD EPYC).", "PBEsol relaxation of the crystal, in VASP (1 atoms): 27 s on 16 vCPUs (AMD EPYC).", "PBEsol single point of the closed cell, in VASP, 2 runs (28 atoms): 372 to 501 s each on 32 vCPUs (AMD EPYC, Intel Xeon).", "PBEsol single point of a slab, in VASP, 4 runs (28 atoms): 450 to 630 s each on 32 vCPUs (AMD EPYC).", "PBEsol single point of a partly opened cut, in VASP, 2 runs (28 atoms): 493 to 564 s each on 32 vCPUs (AMD EPYC).", "RPBE relaxation of the crystal, in VASP (1 atoms): 35 s on 16 vCPUs (AMD EPYC).", "RPBE single point of the closed cell, in VASP, 2 runs (28 atoms): 366 to 401 s each on 32 vCPUs (AMD EPYC).", "RPBE single point of a slab, in VASP, 4 runs (28 atoms): 646 to 1,662 s each on 32 vCPUs (AMD EPYC, Intel Xeon).", "RPBE single point of a partly opened cut, in VASP, 2 runs (28 atoms): 758 to 862 s each on 32 vCPUs (AMD EPYC).", "r²SCAN+rVV10 single point of the closed cell, in VASP, 2 runs (28 atoms): 573 to 1,041 s each on 32 vCPUs (AMD EPYC).", "r²SCAN+rVV10 single point of a slab, in VASP, 4 runs (28 atoms): 882 to 1,705 s each on 32 vCPUs (AMD EPYC, Intel Xeon).", "r²SCAN+rVV10 single point of a partly opened cut, in VASP, 2 runs (28 atoms): 1,178 to 1,238 s each on 32 vCPUs (AMD EPYC).", "r²SCAN relaxation of the crystal with its guest, in VASP (28 atoms): 1,022 s on 32 vCPUs (AMD EPYC)."]}